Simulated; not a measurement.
{"material": "C2/c Ba₂ZnO₃(010) on P-4m2 InGaAs₂(100) [zincblende (110)]", "family": "junctions of semiconductors and insulators", "design": {"substrate": "InGaAs2", "film": "Ba2ZnO3", "fit": 1}, "method": "One abrupt interface between two stoichiometric slabs in vacuum, at 0 K, with the film strained to the substrate. Indices are on the axes of each space group's standard setting. Each crystal was relaxed beforehand in r²SCAN+rVV10 in VASP. The learned potential PET-MAD ranked its faces and endings, and with D3 chose the arrangement, and but for magnetic metals and some other magnets set the film's thinning and inner displacements and each slab's far face, which DFT holds as they are. r²SCAN+rVV10 in our DFT code (PAW, 480 eV, dipole correction) relaxed up to 6 Å on each side of the interface, and the same atoms of each slab alone, for up to three pairs of endings. The values are those of the pair with the highest work of separation less the cost of its two cuts, which is the potential's less what the bare slabs gain in DFT. Band edges are those of the unstrained bulk crystals in HSE06, plus any spin–orbit shift from r²SCAN in VASP, lined up by the atoms' potentials in each slab's middle, and followed to the interface along any field there.", "check_against_measurements": {"summary": "The valence offsets were compared with published measurements on 103 pairs, whatever face was measured, and the conduction offsets on 40, many of them derived from measured gaps. They were 0.91 and 0.93 eV off (root mean square). Half of the valence offsets were within 0.38 eV, but 19 missed by over 1 eV, and the worst by 3.9 eV. Sorted afterwards, those with a face that is said to be made neutral by a partly filled plane, or with a warning of a field, did no better than predicting no change, and those with a gap of over 6 eV were about 1.2 eV off. The work and the dipole are unchecked. About a fifth of the library was added after this comparison: most of its magnets, ordered alloys and semimetals, every crystal of over 24 atoms, and those with Pr, Nd or a noble gas.", "properties": {"valence offset": {"bar": "missed, with a mean error in a change of 0.92 eV, against a bar of 0.35 and 1.76 for predicting no change", "least_change_taken_as_resolved": "0.95 eV"}, "conduction offset": {"bar": "missed, with a mean error in a change of 0.70 eV, against a bar of 0.35 and 1.42 for predicting no change", "least_change_taken_as_resolved": "0.95 eV"}}}, "known_limit": "Our DFT code often warns that a k-mesh, which is shifted off Γ, lacks the crystal's symmetry. For 107 bulk crystals with that warning, the HSE06 gaps were within 0.1 eV of VASP's. Its effect on the slabs is untested.", "warnings": ["Under this face, InGaAs₂'s ordered cell has planes with unlike shares of In and Ga, where a random alloy's are alike. So its bare levels and the values belong to this ordering and ending, and needn't be the alloy's.", "InGaAs₂ is a small ordered cell, which stands for a crystal whose mixed atoms are usually disordered. Its gap and band edges may differ from a random one's by a few tenths of an eV.", "Nothing tests how far the two crystals would react in time, or whether this interface could be grown. Other faces, endings or oxygen contents can give very different values."], "caution": "Some of these results are doubtful; see the notes after them.", "substrate": {"formula": "InGaAs2", "space_group": "P-4m2", "lattice_lengths_A": [4.129, 4.129, 5.929], "face": "(100)", "cells_in_the_ending": 1, "outer_planes_before_relaxing": "InAs, GaAs at 2.1 Å", "on_the_relaxed_bare_face": "each element's outermost atom lies at a depth of 0.0 Å for As, 0.6 Å for In and 2.2 Å for Ga", "hse06_gap_eV": 0.56, "r2scan_rvv10_gap_without_spin_orbit_coupling_eV": 0.33, "spin_orbit_coupling_included": true, "bare_ionisation_energy_eV": 4.94, "bare_electron_affinity_eV": 4.38}, "film": {"formula": "Ba2ZnO3", "space_group": "C2/c", "lattice_lengths_A": [5.803, 11.328, 12.557], "face": "(010)", "cells_in_the_ending": 1, "outer_planes_before_relaxing": "Ba₂, O₂ at 0.4 Å, Ba₂O₃ at 1.2 Å, Zn₄O₂ at 2.3 Å", "on_the_relaxed_bare_face": "each element's outermost atom lies at a depth of 0.0 Å for Ba, 0.3 Å for O and 2.2 Å for Zn", "note": "The lattice lengths are the unstrained crystal's, and the bare levels the strained film's.", "hse06_gap_eV": 4.47, "r2scan_rvv10_gap_without_spin_orbit_coupling_eV": 3.44, "spin_orbit_coupling_included": true, "bare_ionisation_energy_eV": 3.53, "bare_electron_affinity_eV": -0.94}, "fit": "1 cell of Ba₂ZnO₃(010) on 3 of InGaAs₂(100), with [100] along [001], in 73.4 Å² and 168 atoms; the film is strained by +4.1% and −3.0% in the plane and +0.1% along its normal", "values": {"valence_offset_eV": -0.72, "conduction_offset_eV": 3.19, "work_of_separation_J_per_m2": 0.56, "shortest_distance_across_A": 2.08, "interface_dipole_eV": -2.13, "alignment": "straddling (type I), with the lower conduction edge in InGaAs₂ and the higher valence edge in InGaAs₂"}, "standard_errors": {}, "definitions": {"valence_offset_eV": "The film's valence edge less the substrate's.", "conduction_offset_eV": "The film's conduction edge less the substrate's.", "work_of_separation_J_per_m2": "The energy to part the interface into two relaxed slabs, with the film still strained.", "shortest_distance_across_A": "The shortest distance between an atom of the substrate and one of the film.", "interface_dipole_eV": "How far joining raises the film's levels against the substrate's, from where a common vacuum level puts them."}, "search": ["the learned potential PET-MAD, with D3's dispersion, relaxed 32 placings of 2 pairs of endings, and has a work of separation of 0.56 J/m² for this one", "InGaAs₂ ends, before relaxing and in one cell of its face, in InAs, GaAs at 2.1 Å", "Ba₂ZnO₃ ends, before relaxing and in one cell of its face, in Ba₂, O₂ at 0.4 Å, Ba₂O₃ at 1.2 Å, Zn₄O₂ at 2.3 Å", "InGaAs₂'s indices are on its ordered cell's axes, and its (100) is the (110) face of its parent zincblende"], "other_endings": ["in the same DFT with InGaAs₂ ending in GaAs, InAs at 2.1 Å, which ranks 0.26 J/m² behind: valence offset +0.24 eV, conduction offset +4.15 eV, dipole −1.41 eV and work of separation 0.30 J/m², with a bare ionisation energy of 5.18 eV for InGaAs₂ and Ba–As nearest across (its joined cell's furthest atom, of Ga, moved 0.70 Å; less sure, for a field in a slab, charge in r²SCAN's own bands and states deep in a bare slab's gap)"], "bonding": "shortest distance across 2.08 Å (O–In, the film's atom first); contacts within 1.17 times their covalent radii and 0.7 Å of both atoms' shortest: O–In 1.4 per nm² at 2.08 Å, Ba–As 6.8 per nm² at 3.34–3.73 Å, Ba–In 1.4 per nm² at 3.61 Å", "structure": {"cell_A": [[0.0, 5.929, 0.0], [-12.386, 0.0, 0.0], [0.0, 0.0, 60.48]], "symbols": "Ga As In As Ga As In As Ga As In As Ga As In As Ga As In As Ga As In As Ga As In As Ga As In As Ga As In As Ga As In As Ga As In As Ga As In As Ga As In As Ga As In As Ga As In As Ga As In As Ga As In As Ga As In As Ba Ba O O Ba Ba O O O O Zn Zn Zn Zn O O O O Ba Ba O O Ba Ba Ba Ba O O Ba Ba O O O O Zn Zn Zn Zn O O O O Ba Ba O O Ba Ba Ba Ba O O Ba Ba O O O O Zn Zn Zn Zn O O O O Ba Ba O O Ba Ba Ba Ba O O Ba Ba O O O O Zn Zn Zn Zn O O O O Ba Ba O O Ba Ba", "substrate_atoms": 72, "positions_from_the_learned_potential_A": [[-6.2, 2.57, 7.37], [-8.26, 1.47, 6.6], [-8.26, 0.03, 8.83], [-6.19, 4.35, 9.03], [-6.19, 2.94, 11.07], [-8.26, 1.56, 11.01], [-8.26, 0.0, 13.11], [-6.19, 4.33, 13.11], [-6.19, 2.96, 15.17], [-8.26, 1.6, 15.17], [-8.26, 0.0, 17.24], [-6.19, 4.33, 17.24], [-6.19, 2.96, 19.3], [-8.26, 1.6, 19.3], [-8.26, 0.0, 21.36], [-6.19, 4.33, 21.36], [-6.19, 2.96, 23.43], [-8.26, 1.6, 23.43], [-8.23, 0.05, 25.54], [-6.21, 4.31, 25.52], [-6.27, 3.02, 27.64], [-8.24, 1.54, 27.73], [-8.28, 5.79, 29.81], [-6.21, 4.13, 29.84], [-2.07, 2.57, 7.37], [-4.13, 1.47, 6.6], [-4.13, 0.03, 8.83], [-2.07, 4.35, 9.03], [-2.06, 2.94, 11.07], [-4.13, 1.56, 11.01], [-4.13, 0.0, 13.11], [-2.06, 4.33, 13.11], [-2.06, 2.96, 15.17], [-4.13, 1.6, 15.17], [-4.13, 0.0, 17.24], [-2.06, 4.33, 17.24], [-2.06, 2.96, 19.3], [-4.13, 1.6, 19.3], [-4.13, 0.0, 21.36], [-2.06, 4.33, 21.36], [-2.06, 2.96, 23.43], [-4.13, 1.6, 23.43], [-4.16, 0.01, 25.48], [-2.1, 4.33, 25.5], [-2.1, 2.98, 27.58], [-4.18, 1.63, 27.59], [-4.17, 5.54, 29.18], [-2.05, 4.19, 29.77], [-10.33, 2.57, 7.37], [-0.0, 1.47, 6.6], [-12.39, 0.03, 8.83], [-10.32, 4.35, 9.03], [-10.32, 2.94, 11.07], [-12.38, 1.56, 11.01], [0.0, 0.0, 13.11], [-10.32, 4.33, 13.11], [-10.32, 2.96, 15.17], [0.0, 1.6, 15.17], [0.0, 0.0, 17.24], [-10.32, 4.33, 17.24], [-10.32, 2.96, 19.3], [0.0, 1.6, 19.3], [0.0, 0.0, 21.36], [-10.32, 4.33, 21.36], [-10.32, 2.96, 23.43], [0.0, 1.6, 23.43], [-0.01, 5.89, 25.43], [-10.29, 4.35, 25.45], [-10.22, 2.96, 27.47], [-12.39, 1.69, 27.44], [-0.06, 5.56, 28.9], [-10.37, 4.2, 29.53], [-5.08, 2.81, 53.88], [-2.57, 5.83, 53.88], [-2.44, 3.35, 53.56], [-5.21, 5.28, 53.56], [-12.15, 2.79, 52.9], [-7.89, 5.85, 52.89], [-7.25, 2.63, 52.7], [-0.4, 0.08, 52.71], [-10.03, 4.32, 52.34], [-3.83, 1.36, 51.73], [-2.74, 2.99, 51.65], [-4.91, 5.66, 51.65], [-11.16, 5.72, 51.64], [-8.88, 2.92, 51.64], [-10.01, 1.35, 51.62], [-3.83, 4.32, 50.6], [-6.54, 5.89, 50.6], [-1.11, 2.76, 50.61], [-1.64, 5.9, 50.41], [-6.01, 2.74, 50.41], [-11.52, 5.45, 49.66], [-8.52, 3.19, 49.66], [-8.85, 5.87, 49.35], [-11.19, 2.78, 49.35], [-5.04, 5.72, 48.3], [-2.62, 2.93, 48.3], [-2.38, 0.32, 47.92], [-5.28, 2.4, 47.92], [-12.18, 5.73, 47.14], [-7.86, 2.92, 47.14], [-7.37, 5.71, 47.08], [-0.28, 2.94, 47.08], [-10.02, 1.36, 46.98], [-3.83, 4.32, 45.99], [-2.75, 0.02, 46.0], [-4.9, 2.7, 45.99], [-11.09, 2.7, 45.93], [-8.95, 0.02, 45.93], [-10.02, 4.32, 45.93], [-3.83, 1.36, 44.95], [-6.48, 2.94, 44.84], [-1.17, 5.7, 44.84], [-1.66, 2.92, 44.79], [-5.99, 5.73, 44.79], [-11.47, 2.4, 44.01], [-8.57, 0.32, 44.0], [-8.81, 2.93, 43.63], [-11.23, 5.72, 43.63], [-5.04, 2.76, 42.63], [-2.62, 5.9, 42.63], [-2.38, 3.28, 42.25], [-5.28, 5.37, 42.25], [-12.18, 2.76, 41.47], [-7.86, 5.88, 41.47], [-7.37, 2.74, 41.41], [-0.28, 5.9, 41.41], [-10.02, 4.32, 41.31], [-3.83, 1.36, 40.32], [-2.75, 2.98, 40.32], [-4.9, 5.66, 40.32], [-11.09, 5.66, 40.26], [-8.95, 2.99, 40.26], [-10.02, 1.36, 40.26], [-3.83, 4.32, 39.28], [-6.48, 5.91, 39.17], [-1.17, 2.74, 39.17], [-1.66, 5.88, 39.12], [-5.99, 2.76, 39.12], [-11.47, 5.37, 38.33], [-8.57, 3.28, 38.33], [-8.81, 5.89, 37.96], [-11.23, 2.75, 37.96], [-5.0, 5.72, 36.84], [-2.65, 2.9, 36.84], [-2.35, 0.2, 36.57], [-5.33, 2.42, 36.59], [-12.27, 5.73, 35.81], [-7.79, 2.89, 35.8], [-7.3, 5.73, 35.55], [-0.29, 2.93, 35.73], [-9.99, 1.35, 35.65], [-3.89, 4.26, 34.63], [-2.73, 5.81, 34.56], [-4.98, 2.66, 34.57], [-11.11, 2.69, 34.6], [-9.01, 5.84, 34.8], [-10.02, 4.34, 34.35], [-3.85, 1.28, 33.84], [-6.64, 2.96, 33.58], [-1.11, 5.42, 33.58], [-1.72, 2.84, 33.18], [-5.9, 5.6, 33.17], [-11.42, 2.15, 32.8], [-8.47, 0.28, 31.86], [-8.75, 2.81, 32.19], [-11.34, 5.66, 32.34]], "relaxed_positions_A": [[-6.2, 2.57, 7.37], [-8.26, 1.47, 6.6], [-8.26, 0.03, 8.83], [-6.19, 4.35, 9.03], [-6.19, 2.94, 11.07], [-8.26, 1.56, 11.01], [-8.26, 0.0, 13.11], [-6.19, 4.33, 13.11], [-6.19, 2.96, 15.17], [-8.26, 1.6, 15.17], [-8.26, 0.0, 17.24], [-6.19, 4.33, 17.24], [-6.19, 2.96, 19.3], [-8.26, 1.6, 19.3], [-8.26, 0.0, 21.36], [-6.19, 4.33, 21.36], [-6.19, 2.96, 23.43], [-8.26, 1.6, 23.43], [-8.23, 0.04, 25.55], [-6.21, 4.31, 25.51], [-6.27, 3.02, 27.64], [-8.24, 1.53, 27.73], [-8.28, 5.77, 29.83], [-6.21, 4.11, 29.84], [-2.07, 2.57, 7.37], [-4.13, 1.47, 6.6], [-4.13, 0.03, 8.83], [-2.07, 4.35, 9.03], [-2.06, 2.94, 11.07], [-4.13, 1.56, 11.01], [-4.13, 0.0, 13.11], [-2.06, 4.33, 13.11], [-2.06, 2.96, 15.17], [-4.13, 1.6, 15.17], [-4.13, 0.0, 17.24], [-2.06, 4.33, 17.24], [-2.06, 2.96, 19.3], [-4.13, 1.6, 19.3], [-4.13, 0.0, 21.36], [-2.06, 4.33, 21.36], [-2.06, 2.96, 23.43], [-4.13, 1.6, 23.43], [-4.16, 0.01, 25.49], [-2.1, 4.32, 25.49], [-2.1, 2.96, 27.58], [-4.18, 1.62, 27.59], [-4.17, 5.54, 29.21], [-2.06, 4.14, 29.77], [-10.33, 2.57, 7.37], [-0.0, 1.47, 6.6], [-12.39, 0.03, 8.83], [-10.32, 4.35, 9.03], [-10.32, 2.94, 11.07], [-12.38, 1.56, 11.01], [0.0, 0.0, 13.11], [-10.32, 4.33, 13.11], [-10.32, 2.96, 15.17], [0.0, 1.6, 15.17], [0.0, 0.0, 17.24], [-10.32, 4.33, 17.24], [-10.32, 2.96, 19.3], [0.0, 1.6, 19.3], [0.0, 0.0, 21.36], [-10.32, 4.33, 21.36], [-10.32, 2.96, 23.43], [0.0, 1.6, 23.43], [-0.01, 5.9, 25.45], [-10.29, 4.34, 25.45], [-10.22, 2.96, 27.48], [-12.38, 1.68, 27.47], [-0.07, 5.53, 28.93], [-10.37, 4.17, 29.55], [-5.08, 2.82, 53.88], [-2.57, 5.84, 53.88], [-2.43, 3.36, 53.56], [-5.21, 5.29, 53.56], [-12.14, 2.8, 52.9], [-7.89, 5.85, 52.9], [-7.25, 2.63, 52.71], [-0.4, 0.09, 52.71], [-10.02, 4.32, 52.34], [-3.82, 1.36, 51.74], [-2.73, 2.99, 51.66], [-4.91, 5.66, 51.65], [-11.16, 5.73, 51.64], [-8.87, 2.92, 51.65], [-10.01, 1.35, 51.62], [-3.82, 4.33, 50.6], [-6.54, 5.89, 50.61], [-1.11, 2.76, 50.61], [-1.64, 5.91, 50.41], [-6.01, 2.74, 50.41], [-11.52, 5.46, 49.66], [-8.52, 3.19, 49.66], [-8.85, 5.87, 49.35], [-11.19, 2.78, 49.35], [-5.04, 5.73, 48.3], [-2.61, 2.94, 48.3], [-2.37, 0.32, 47.92], [-5.27, 2.41, 47.92], [-12.18, 5.73, 47.14], [-7.85, 2.92, 47.14], [-7.36, 5.71, 47.08], [-0.28, 2.94, 47.09], [-10.01, 1.36, 46.98], [-3.82, 4.33, 46.0], [-2.75, 0.02, 46.0], [-4.9, 2.7, 46.0], [-11.09, 2.7, 45.93], [-8.94, 0.03, 45.93], [-10.02, 4.33, 45.93], [-3.82, 1.36, 44.95], [-6.47, 2.95, 44.85], [-1.17, 5.71, 44.85], [-1.66, 2.92, 44.79], [-5.99, 5.73, 44.79], [-11.47, 2.41, 44.01], [-8.57, 0.32, 44.01], [-8.81, 2.93, 43.63], [-11.23, 5.72, 43.63], [-5.04, 2.76, 42.63], [-2.61, 5.9, 42.63], [-2.37, 3.29, 42.25], [-5.27, 5.37, 42.25], [-12.18, 2.77, 41.47], [-7.85, 5.89, 41.47], [-7.36, 2.75, 41.41], [-0.28, 5.91, 41.41], [-10.01, 4.33, 41.31], [-3.82, 1.36, 40.33], [-2.75, 2.99, 40.33], [-4.9, 5.67, 40.33], [-11.09, 5.67, 40.26], [-8.94, 2.99, 40.26], [-10.02, 1.36, 40.26], [-3.82, 4.33, 39.28], [-6.47, 5.91, 39.17], [-1.17, 2.74, 39.18], [-1.66, 5.89, 39.12], [-5.99, 2.77, 39.12], [-11.47, 5.37, 38.34], [-8.57, 3.29, 38.34], [-8.81, 5.9, 37.96], [-11.23, 2.76, 37.96], [-4.99, 5.72, 36.87], [-2.66, 2.91, 36.88], [-2.34, 0.23, 36.57], [-5.32, 2.42, 36.59], [-12.27, 5.73, 35.81], [-7.78, 2.9, 35.81], [-7.3, 5.73, 35.56], [-0.29, 2.95, 35.71], [-9.98, 1.36, 35.64], [-3.89, 4.28, 34.68], [-2.73, 5.84, 34.57], [-4.97, 2.67, 34.57], [-11.11, 2.7, 34.59], [-9.0, 5.86, 34.79], [-10.01, 4.36, 34.32], [-3.84, 1.3, 33.82], [-6.63, 2.98, 33.58], [-1.11, 5.45, 33.57], [-1.71, 2.85, 33.24], [-5.9, 5.63, 33.21], [-11.4, 2.19, 32.78], [-8.47, 0.29, 31.85], [-8.76, 2.83, 32.23], [-11.33, 5.69, 32.36]], "largest_force_eV_per_A": 0.073}, "notes_on_the_results": {"warnings": ["Alone, the slab of Ba₂ZnO₃ has states deep in its gap, as a face that isn't fully reconstructed does. Its bare levels, the dipole and the work may therefore be far from a real surface's, and so may the line-up where the crystals hardly bond.", "The crystals have begun to react or mix, and the values include that. These atoms have lost at least half of their shortest bonds to their own crystal, and are bonded to the other: 1 O of Ba₂ZnO₃ (from Zn to In)."]}, "run_times": ["structure search with the learned potential PET-MAD and D3 (168 atoms): 298 s on 16 vCPUs (AMD EPYC).", "r²SCAN+rVV10 potentials and edges of a bulk crystal in our DFT code, 2 runs (4 to 24 atoms): 6 to 14 s each on 16 vCPUs (AMD EPYC).", "HSE06 band edges of a bulk crystal in our DFT code (4 atoms): 7 s on 16 vCPUs (AMD EPYC).", "HSE06 band edges of a bulk crystal in our DFT code (24 atoms): 9 s on 60 vCPUs (AMD EPYC).", "r²SCAN+rVV10 relaxation of a slab in our DFT code, 5 runs (72 to 168 atoms): 57 to 2,115 s each on 16 vCPUs (AMD EPYC, Intel Xeon).", "r²SCAN+rVV10 single point of a slab in our DFT code, 5 runs (72 to 168 atoms): 51 to 814 s each on 16 vCPUs (AMD EPYC, Intel Xeon)."]}